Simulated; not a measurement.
{"material": "I4₁/amd BaCu₂O₂(001) on R-3m NaInSe₂(10-14)", "family": "junctions of semiconductors and insulators", "design": {"substrate": "NaInSe2", "film": "BaCu2O2", "fit": 1}, "method": "One abrupt interface between two stoichiometric slabs in vacuum, at 0 K, with the film strained to the substrate. Indices are on the axes of each space group's standard setting. Each crystal was relaxed beforehand in r²SCAN+rVV10 in VASP. The learned potential PET-MAD ranked its faces and endings, and with D3 chose the arrangement, and but for magnetic metals and some other magnets set the film's thinning and inner displacements and each slab's far face, which DFT holds as they are. r²SCAN+rVV10 in our DFT code (PAW, 480 eV, dipole correction) relaxed up to 6 Å on each side of the interface, and the same atoms of each slab alone, for up to three pairs of endings. The values are those of the pair with the highest work of separation less the cost of its two cuts, which is the potential's less what the bare slabs gain in DFT. That pair's bare film is then compared, by its shape, with a table, made once beforehand, of the substrates that this library's calculations relaxed for the same cut of its face. Here the most like of them lies clearly above the lowest in a cell that tiles this one, of those with no more paired anions. So the film is also started from that lowest slab, strained to fit, and relaxed and run in the same way as the search's. It ends 0.20 J/m² lower, so the work of separation, the film's bare levels and the dipole are that film's. The field that carries the film's band edges to the interface in the joined cell is still fitted with the search's own film. Band edges are those of the unstrained bulk crystals in HSE06, plus any spin–orbit shift, lined up by the atoms' potentials in each slab's middle, and followed to the interface along any field there. The spin–orbit shifts of NaInSe₂ and BaCu₂O₂ are from r²SCAN in VASP.", "check_against_measurements": {"summary": "The valence offsets were compared with published measurements on 103 pairs, whatever face was measured, and the conduction offsets on 40, many of them derived from measured gaps. They were 0.91 and 0.93 eV off (root mean square). Half of the valence offsets were within 0.38 eV, but 19 missed by over 1 eV, and the worst by 3.9 eV. Sorted afterwards, those with a face that is said to be made neutral by a partly filled plane, or with a warning of a field, did no better than predicting no change, and those with a gap of over 6 eV were about 1.2 eV off. The work and the dipole are unchecked. About a fifth of the library was added after this comparison: most of its magnets, ordered alloys and semimetals, every crystal of over 24 atoms, and those with Pr, Nd or a noble gas.", "properties": {"valence offset": {"bar": "missed, with a mean error in a change of 0.92 eV, against a bar of 0.35 and 1.76 for predicting no change", "least_change_taken_as_resolved": "0.95 eV"}, "conduction offset": {"bar": "missed, with a mean error in a change of 0.70 eV, against a bar of 0.35 and 1.42 for predicting no change", "least_change_taken_as_resolved": "0.95 eV"}}}, "known_limit": "Our DFT code often warns that a k-mesh, which is shifted off Γ, lacks the crystal's symmetry. For 107 bulk crystals with that warning, the HSE06 gaps were within 0.1 eV of VASP's. Its effect on the slabs is untested.", "warnings": ["Nothing tests how far the two crystals would react in time, or whether this interface could be grown. Other faces, endings or oxygen contents can give very different values."], "caution": "Some of these results are doubtful; see the notes after them.", "substrate": {"formula": "NaInSe2", "space_group": "R-3m", "lattice_lengths_A": [3.979, 3.979, 20.692], "face": "(10-14)", "cells_in_the_ending": 1, "outer_planes_before_relaxing": "NaInSe₂, NaInSe₂ at 3.0 Å", "on_the_relaxed_bare_face": "each element's outermost atom lies at a depth of 0.0 Å for Se, 0.2 Å for Na and 0.5 Å for In", "hse06_gap_eV": 1.78, "r2scan_rvv10_gap_without_spin_orbit_coupling_eV": 1.46, "spin_orbit_coupling_included": true, "bare_ionisation_energy_eV": 5.62, "bare_electron_affinity_eV": 3.84}, "film": {"formula": "BaCu2O2", "space_group": "I4_1/amd", "lattice_lengths_A": [5.693, 5.693, 10.027], "face": "(001)", "cells_in_the_ending": 1, "outer_planes_before_relaxing": "Cu, BaO₂ at 1.3 Å, Cu₂ at 2.5 Å (the cut goes through a plane of Cu₂, and leaves it partly filled, with Cu)", "on_the_relaxed_bare_face": "each element's outermost atom lies at a depth of 0.0 Å for Cu, 0.0 Å for O and 0.3 Å for Ba", "note": "The lattice lengths are the unstrained crystal's, and the bare levels the strained film's.", "hse06_gap_eV": 2.58, "r2scan_rvv10_gap_without_spin_orbit_coupling_eV": 1.58, "spin_orbit_coupling_included": true, "bare_ionisation_energy_eV": 4.52, "bare_electron_affinity_eV": 1.94}, "fit": "2 cells of BaCu₂O₂(001) on 2 of NaInSe₂(10-14), with [1-10] along [1-210], in 66.0 Å² and 144 atoms; the film is strained by +2.9% and −1.1% in the plane and −0.5% along its normal", "values": {"valence_offset_eV": 0.16, "conduction_offset_eV": 0.96, "work_of_separation_J_per_m2": 0.87, "shortest_distance_across_A": 2.16, "interface_dipole_eV": -0.94, "alignment": "staggered (type II), with the lower conduction edge in NaInSe₂ and the higher valence edge in BaCu₂O₂"}, "standard_errors": {}, "definitions": {"valence_offset_eV": "The film's valence edge less the substrate's.", "conduction_offset_eV": "The film's conduction edge less the substrate's.", "work_of_separation_J_per_m2": "The energy to part the interface into two relaxed slabs, with the film still strained.", "shortest_distance_across_A": "The shortest distance between an atom of the substrate and one of the film.", "interface_dipole_eV": "How far joining raises the film's levels against the substrate's, from where a common vacuum level puts them."}, "search": ["the learned potential PET-MAD, with D3's dispersion, relaxed 32 placings, and has a work of separation of 1.08 J/m² for this one, against its own bare slabs", "NaInSe₂ ends, before relaxing and in one cell of its face, in NaInSe₂, NaInSe₂ at 3.0 Å", "BaCu₂O₂ ends, before relaxing and in one cell of its face, in Cu, BaO₂ at 1.3 Å, Cu₂ at 2.5 Å (the cut goes through a plane of Cu₂, and leaves it partly filled, with Cu)"], "other_endings": [], "bonding": "shortest distance across 2.16 Å (O–In, the film's atom first); contacts within 1.17 times their covalent radii and 0.7 Å of both atoms' shortest: O–In 1.5 per nm² at 2.16 Å, Cu–Se 3.0 per nm² at 2.30–2.35 Å, O–Na 3.0 per nm² at 2.34–2.51 Å, Cu–Na 1.5 per nm² at 2.81 Å, Ba–Se 3.0 per nm² at 3.11 Å", "structure": {"cell_A": [[7.959, 0.0, 0.0], [0.0, 8.288, 0.0], [0.0, 0.0, 56.0]], "symbols": "Se Na In Se Se Na In Se Se Na In Se Se Na In Se Se Na In Se Se Na In Se Se Na In Se Se Na In Se Se Na In Se Se Na In Se Se Na In Se Se Na In Se Se Na In Se Se Na In Se Se Na In Se Se Na In Se Cu O Ba O Cu Cu O Ba O Cu Cu O Ba O Cu Cu O Ba O Cu Cu O Ba O Cu Cu O Ba O Cu Cu O Ba O Cu Cu O Ba O Cu Cu O Ba O Cu Cu O Ba O Cu Cu O Ba O Cu Cu O Ba O Cu Cu O Ba O Cu Cu O Ba O Cu Cu O Ba O Cu Cu O Ba O Cu", "substrate_atoms": 64, "positions_from_the_learned_potential_A": [[0.01, 5.41, 7.58], [2.0, 3.14, 7.8], [1.99, 7.16, 8.08], [3.98, 0.83, 7.91], [1.99, 7.31, 10.73], [0.0, 5.08, 10.61], [0.0, 0.97, 10.67], [1.99, 2.87, 10.78], [0.0, 0.95, 13.46], [1.99, 7.02, 13.56], [1.99, 2.88, 13.56], [3.98, 4.8, 13.66], [1.99, 2.87, 16.33], [0.0, 0.64, 16.43], [0.0, 4.79, 16.43], [1.99, 6.71, 16.53], [0.0, 4.78, 19.2], [1.99, 2.56, 19.3], [1.99, 6.7, 19.3], [3.98, 0.34, 19.4], [1.99, 6.69, 22.07], [0.0, 4.47, 22.16], [0.0, 0.32, 22.16], [1.99, 2.25, 22.26], [7.95, 0.33, 25.0], [1.94, 6.4, 25.12], [1.92, 2.27, 24.99], [3.99, 4.17, 25.05], [1.96, 2.37, 27.76], [0.03, 0.06, 28.47], [7.94, 4.23, 28.3], [2.22, 6.15, 28.19], [3.99, 5.41, 7.58], [5.97, 3.14, 7.8], [5.97, 7.16, 8.08], [7.96, 0.83, 7.91], [5.97, 7.31, 10.73], [3.98, 5.08, 10.61], [3.98, 0.97, 10.67], [5.97, 2.87, 10.78], [3.98, 0.95, 13.46], [5.97, 7.02, 13.56], [5.97, 2.88, 13.56], [7.96, 4.8, 13.66], [5.97, 2.87, 16.33], [3.98, 0.64, 16.43], [3.98, 4.79, 16.43], [5.97, 6.71, 16.53], [3.98, 4.78, 19.2], [5.97, 2.56, 19.3], [5.97, 6.7, 19.3], [7.96, 0.34, 19.4], [5.97, 6.69, 22.07], [3.98, 4.47, 22.16], [3.98, 0.32, 22.16], [5.97, 2.25, 22.26], [3.99, 0.4, 25.02], [5.99, 6.4, 24.93], [6.01, 2.24, 24.94], [7.92, 4.12, 25.23], [5.92, 2.45, 28.2], [3.98, 0.1, 28.08], [4.06, 4.32, 27.67], [6.13, 6.17, 27.74], [3.32, 7.52, 48.33], [1.79, 6.57, 48.37], [7.92, 8.27, 48.42], [2.04, 2.18, 47.99], [1.1, 3.14, 46.78], [2.97, 1.15, 46.83], [4.06, 0.12, 45.76], [1.97, 6.28, 45.79], [3.96, 4.22, 45.7], [2.95, 3.17, 44.57], [0.98, 1.12, 44.55], [1.96, 2.15, 43.38], [3.95, 0.09, 43.26], [1.95, 6.3, 43.15], [0.96, 7.34, 42.02], [6.93, 1.12, 42.02], [7.92, 0.09, 40.88], [1.95, 2.16, 40.77], [7.92, 4.23, 40.66], [2.95, 7.33, 39.53], [4.94, 1.12, 39.52], [1.96, 6.3, 38.39], [7.92, 0.09, 38.28], [1.95, 2.16, 38.17], [0.96, 3.2, 37.03], [2.95, 1.12, 37.03], [3.94, 0.09, 35.9], [1.95, 6.3, 35.78], [3.94, 4.23, 35.67], [2.94, 3.21, 34.54], [0.96, 1.13, 34.56], [1.94, 2.17, 33.43], [3.95, 0.09, 33.29], [1.9, 6.36, 33.23], [0.93, 7.34, 32.01], [7.0, 1.07, 32.02], [0.02, 0.09, 30.84], [2.09, 2.09, 30.85], [0.05, 4.25, 30.51], [5.29, 1.46, 30.16], [7.29, 3.38, 48.33], [5.77, 2.43, 48.37], [3.94, 4.12, 48.42], [6.01, 6.33, 47.99], [5.08, 7.28, 46.78], [6.95, 5.29, 46.83], [0.08, 4.26, 45.76], [5.95, 2.13, 45.79], [7.94, 0.07, 45.7], [6.93, 7.31, 44.57], [4.96, 5.26, 44.55], [5.94, 6.3, 43.38], [7.92, 4.23, 43.26], [5.93, 2.16, 43.15], [4.94, 3.2, 42.02], [2.95, 5.27, 42.02], [3.94, 4.23, 40.88], [5.93, 6.3, 40.77], [3.94, 0.08, 40.66], [6.93, 3.19, 39.53], [0.96, 5.26, 39.52], [5.94, 2.15, 38.39], [3.95, 4.23, 38.28], [5.93, 6.3, 38.17], [4.94, 7.34, 37.03], [6.93, 5.27, 37.03], [7.92, 4.23, 35.9], [5.93, 2.16, 35.78], [7.92, 0.08, 35.67], [6.93, 7.32, 34.56], [4.95, 5.25, 34.54], [5.96, 6.28, 33.42], [7.9, 4.23, 33.17], [6.06, 2.1, 33.21], [4.97, 3.15, 32.19], [2.93, 5.22, 32.25], [3.93, 4.2, 31.13], [5.64, 6.3, 30.8], [4.08, 0.2, 30.78], [1.41, 5.58, 30.27]], "relaxed_positions_A": [[0.01, 5.41, 7.58], [2.0, 3.14, 7.8], [1.99, 7.16, 8.08], [3.98, 0.83, 7.91], [1.99, 7.31, 10.73], [0.0, 5.08, 10.61], [0.0, 0.97, 10.67], [1.99, 2.87, 10.78], [0.0, 0.95, 13.46], [1.99, 7.02, 13.56], [1.99, 2.88, 13.56], [3.98, 4.8, 13.66], [1.99, 2.87, 16.33], [0.0, 0.64, 16.43], [0.0, 4.79, 16.43], [1.99, 6.71, 16.53], [0.0, 4.78, 19.2], [1.99, 2.56, 19.3], [1.99, 6.7, 19.3], [3.98, 0.34, 19.4], [1.99, 6.69, 22.07], [0.0, 4.47, 22.16], [0.0, 0.32, 22.16], [1.99, 2.25, 22.26], [7.95, 0.3, 24.97], [1.94, 6.37, 25.16], [1.93, 2.25, 25.01], [3.98, 4.14, 25.07], [1.98, 2.29, 27.75], [0.0, 0.04, 28.52], [7.93, 4.2, 28.29], [2.09, 6.06, 28.15], [3.99, 5.41, 7.58], [5.97, 3.14, 7.8], [5.97, 7.16, 8.08], [7.96, 0.83, 7.91], [5.97, 7.31, 10.73], [3.98, 5.08, 10.61], [3.98, 0.97, 10.67], [5.97, 2.87, 10.78], [3.98, 0.95, 13.46], [5.97, 7.02, 13.56], [5.97, 2.88, 13.56], [7.96, 4.8, 13.66], [5.97, 2.87, 16.33], [3.98, 0.64, 16.43], [3.98, 4.79, 16.43], [5.97, 6.71, 16.53], [3.98, 4.78, 19.2], [5.97, 2.56, 19.3], [5.97, 6.7, 19.3], [7.96, 0.34, 19.4], [5.97, 6.69, 22.07], [3.98, 4.47, 22.16], [3.98, 0.32, 22.16], [5.97, 2.25, 22.26], [3.98, 0.36, 24.99], [5.98, 6.38, 24.95], [5.99, 2.22, 24.98], [7.91, 4.1, 25.19], [5.93, 2.38, 28.17], [3.91, -0.0, 28.23], [4.03, 4.27, 27.74], [6.06, 6.13, 27.75], [3.34, 7.54, 48.32], [1.81, 6.59, 48.36], [7.95, 8.28, 48.41], [2.06, 2.2, 47.98], [1.12, 3.16, 46.77], [3.0, 1.17, 46.82], [4.08, 0.14, 45.75], [1.99, 6.3, 45.77], [3.98, 4.24, 45.69], [2.97, 3.19, 44.56], [1.0, 1.14, 44.54], [1.98, 2.17, 43.37], [3.97, 0.1, 43.25], [1.98, 6.32, 43.14], [0.98, 7.36, 42.01], [6.95, 1.14, 42.01], [7.94, 0.11, 40.87], [1.98, 2.18, 40.76], [7.95, 4.25, 40.65], [2.97, 7.35, 39.52], [4.96, 1.14, 39.51], [1.98, 6.32, 38.38], [7.95, 0.1, 38.27], [1.98, 2.18, 38.16], [0.98, 3.22, 37.02], [2.97, 1.14, 37.02], [3.96, 0.11, 35.89], [1.98, 6.32, 35.77], [3.97, 4.25, 35.66], [2.96, 3.23, 34.53], [0.98, 1.15, 34.55], [1.96, 2.2, 33.42], [3.98, 0.12, 33.29], [1.96, 6.37, 33.21], [0.96, 7.35, 32.04], [7.01, 1.09, 32.03], [0.03, 0.08, 30.86], [2.06, 2.13, 30.85], [0.09, 4.26, 30.44], [5.31, 1.46, 30.18], [7.32, 3.4, 48.32], [5.79, 2.45, 48.36], [3.97, 4.14, 48.41], [6.04, 6.34, 47.98], [5.1, 7.3, 46.77], [6.98, 5.31, 46.82], [0.1, 4.28, 45.75], [5.97, 2.15, 45.77], [7.96, 0.09, 45.69], [6.95, 7.33, 44.56], [4.98, 5.28, 44.54], [5.96, 6.32, 43.37], [7.95, 4.25, 43.25], [5.96, 2.18, 43.14], [4.96, 3.22, 42.01], [2.97, 5.29, 42.01], [3.96, 4.25, 40.87], [5.96, 6.32, 40.76], [3.97, 0.1, 40.65], [6.95, 3.21, 39.52], [0.98, 5.28, 39.51], [5.96, 2.17, 38.38], [3.97, 4.25, 38.27], [5.96, 6.32, 38.16], [4.96, 7.36, 37.02], [6.95, 5.29, 37.02], [7.94, 4.25, 35.89], [5.96, 2.18, 35.77], [7.95, 0.1, 35.66], [6.95, 7.34, 34.55], [4.96, 5.27, 34.53], [5.98, 6.3, 33.42], [7.92, 4.25, 33.18], [6.07, 2.15, 33.19], [4.99, 3.16, 32.13], [2.98, 5.23, 32.22], [3.95, 4.21, 31.07], [5.73, 6.31, 30.84], [4.09, 0.19, 30.72], [1.45, 5.63, 30.37]], "largest_force_eV_per_A": 0.053}, "notes_on_the_results": {"warnings": ["BaCu₂O₂'s bare levels, and so the dipole, are those of its partly filled plane, and may be far from a real surface's. So may the line-up, where the crystals hardly bond.", "Alone, the slab of BaCu₂O₂ has rearranged, moving an atom of Ba by 3.3 Å. Its bare levels are that slab's, and the work is measured against it.", "The joined cell is the search's own, and wasn't started again from the lower bare film, so it may not be the lowest. A lower one would have a higher work, and could have another line-up and dipole.", "The comparison with measurements had each search's own bare slabs and joined cell, so it doesn't test a work that is found this way."]}, "run_times": ["structure search with the learned potential PET-MAD and D3 (144 atoms): 215 s on 16 vCPUs (AMD EPYC).", "r²SCAN+rVV10 potentials and edges of a bulk crystal in our DFT code, 2 runs (4 to 10 atoms): 6 to 10 s each on 16 vCPUs (AMD EPYC).", "HSE06 band edges of a bulk crystal in our DFT code, 2 runs (4 to 10 atoms): 7 s each on 16 vCPUs (AMD EPYC).", "r²SCAN+rVV10 relaxation of a slab in our DFT code, 3 runs (64 to 144 atoms): 43 to 405 s each on 16 vCPUs (AMD EPYC).", "r²SCAN+rVV10 single point of a slab in our DFT code, 3 runs (64 to 144 atoms): 63 to 357 s each on 16 vCPUs (AMD EPYC).", "r²SCAN+rVV10 relaxation of the film that starts from the table's slab in our DFT code (80 atoms): 113 s on 16 vCPUs (Intel Xeon).", "r²SCAN+rVV10 single point of the film that starts from the table's slab in our DFT code (80 atoms): 145 s on 16 vCPUs (Intel Xeon).", "HSE06 band edges of NaInSe₂, at listed points and over the zone, in our DFT code (4 atoms): 18 s on 16 vCPUs (AMD EPYC).", "HSE06 band edges of BaCu₂O₂, at listed points and over the zone, in our DFT code (10 atoms): 18 s on 16 vCPUs (AMD EPYC)."]}